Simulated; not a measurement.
{"formula": "Y5CuBi3", "space_group": "P-62m", "property": "plasma frequency and Fermi velocity", "method": {"name": "r²SCAN+rVV10", "program": "The DFT code and BoltzTraP2 26.3.1", "known_error": "In our tests on 28 metals, its plasma frequencies missed the measured ones by 13% in the median and were mostly too high, most of all in the magnets Fe and FeSn, at 1.7 and 2.6 times the measured."}, "notes": ["BoltzTraP2 interpolated the bands from 660 irreducible k-points. The sums over the Fermi surface are at 300 K, without spin–orbit coupling. The plasma frequency is Drude's, unscreened. All electrons are taken to have one mean free path λ, which isn't calculated. Correlations that make electrons heavier are left out.", "These are the figures of the magnetic order that is given, and can change much with that order.", "The remaining notes are on the crystal's structure and ground state.", "r²SCAN+rVV10 can give a metal moments that are too large, or that the real one lacks, and can choose the wrong order."], "values": {"plasma_frequency_eV": 2.35, "rms_fermi_velocity_1e5_m_per_s": 2.79, "resistivity_times_mean_free_path_1e-16_ohm_m2": 27.4, "lowest_plasma_frequency_eV": 1.78, "highest_plasma_frequency_eV": 3.2, "resistivity_times_mean_free_path_along_best_axis_1e-16_ohm_m2": 16.8, "resistivity_times_mean_free_path_along_worst_axis_1e-16_ohm_m2": 40.0, "spin_polarisation_of_current_percent": 11}, "structure": {"cell": {"a": 9.247, "c": 6.425}, "sites": [["Y", "3f", 0.2437, 0, 0], ["Y", "3g", 0.7376, 0, 0.5], ["Y", "4h", "1/3", "2/3", 0.2506], ["Cu", "2e", 0, 0, 0.2862], ["Bi", "3f", 0.6089, 0, 0], ["Bi", "3g", 0.3834, 0, 0.5]], "relaxed_in": "r²SCAN+rVV10", "starting_structure": "a guess, made by putting other elements into another crystal's structure, and relaxing or resizing it with learned potentials"}, "ground_state": {"method": "r²SCAN+rVV10", "program": "dft", "energy_above_hull_meV_per_atom": 38, "magnetic_order": "ferromagnetic"}, "notes_on_the_results": {"notes": ["The plasma frequency is 1.78 eV in the ab plane and 3.20 along c, with a root mean square of 2.35.", "The resistivity times λ is 40.0 × 10⁻¹⁶ Ω m² in the ab plane and 16.8 along c, with a harmonic mean of 27.4.", "The mean plasma frequency is 1.75 eV for the majority spin and 1.57 eV for the minority spin, which add in squares. In these sums the two spins have 0.44 and 0.28 states per eV and atom, with root-mean-square velocities of 2.66 and 2.99 × 10⁵ m/s. With one relaxation time, the current's spin polarisation is 11%, in favour of the majority spin."]}, "run_times": {"this_property": ["r²SCAN+rVV10 single point with band energies, 10 runs (18 atoms, 288 k-points, spin-polarised): from 57 s (bands at 48 k-points) to 6.0 min (bands at 320 k-points) on 16 vCPUs, summing to 29 min.", "BoltzTraP2, band interpolation and Boltzmann transport, 5 runs (18 atoms, 21 bands): from 4 s (25 irreducible k-points) to 12 s (660 irreducible k-points) on 4 vCPUs, summing to 30 s.", "Together these used 7.9 vCPU-hours."]}}